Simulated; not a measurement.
{"material": "I4/mmm K₂MgH₄(001) on P-3m1 Nd₂O₂S(01-11)", "family": "junctions of semiconductors and insulators", "design": {"substrate": "Nd2O2S", "film": "K2MgH4", "fit": 1}, "method": "One abrupt interface between two stoichiometric slabs in vacuum, at 0 K, with the film strained to the substrate. Indices are on the axes of each space group's standard setting. Each crystal was relaxed beforehand in r²SCAN+rVV10 in VASP. The learned potential PET-MAD ranked its faces and endings, and with D3 chose the arrangement, and but for magnetic metals and some other magnets set the film's thinning and inner displacements and each slab's far face, which DFT holds as they are. r²SCAN+rVV10 in our DFT code (PAW, 480 eV, dipole correction) relaxed up to 6 Å on each side of the interface, and the same atoms of each slab alone, for up to three pairs of endings. The values are those of the pair with the highest work of separation less the cost of its two cuts, which is the potential's less what the bare slabs gain in DFT. Band edges are those of the unstrained bulk crystals in HSE06, plus any spin–orbit shift from r²SCAN in VASP, lined up by the atoms' potentials in each slab's middle, and followed to the interface along any field there.", "check_against_measurements": {"summary": "The valence offsets were compared with published measurements on 103 pairs, whatever face was measured, and the conduction offsets on 40, many of them derived from measured gaps. They were 0.91 and 0.93 eV off (root mean square). Half of the valence offsets were within 0.38 eV, but 19 missed by over 1 eV, and the worst by 3.9 eV. Sorted afterwards, those with a face that is said to be made neutral by a partly filled plane, or with a warning of a field, did no better than predicting no change, and those with a gap of over 6 eV were about 1.2 eV off. The work and the dipole are unchecked. About a fifth of the library was added after this comparison: most of its magnets, ordered alloys and semimetals, every crystal of over 24 atoms, and those with Pr, Nd or a noble gas.", "properties": {"valence offset": {"bar": "missed, with a mean error in a change of 0.92 eV, against a bar of 0.35 and 1.76 for predicting no change", "least_change_taken_as_resolved": "0.95 eV"}, "conduction offset": {"bar": "missed, with a mean error in a change of 0.70 eV, against a bar of 0.35 and 1.42 for predicting no change", "least_change_taken_as_resolved": "0.95 eV"}}}, "known_limit": "Our DFT code often warns that a k-mesh, which is shifted off Γ, lacks the crystal's symmetry. For 107 bulk crystals with that warning, the HSE06 gaps were within 0.1 eV of VASP's. Its effect on the slabs is untested.", "warnings": ["The 4f electrons of Nd are held in the core, as for a trivalent atom, by pslibrary's PAW files with an added f projector that was set by agreement with VASP.", "In real Nd₂O₂S, 4f levels can lie inside this gap, which may then be narrower by half an eV or more, and neither code has them.", "Nothing tests how far the two crystals would react in time, or whether this interface could be grown. Other faces, endings or oxygen contents can give very different values."], "substrate": {"formula": "Nd2O2S", "space_group": "P-3m1", "lattice_lengths_A": [3.958, 3.958, 6.808], "face": "(01-11)", "cells_in_the_ending": 1, "outer_planes_before_relaxing": "O, NdS at 0.8 Å, Nd at 1.1 Å, O at 1.8 Å", "on_the_relaxed_bare_face": "each element's outermost atom lies at a depth of 0.0 Å for O, 0.6 Å for Nd and 0.6 Å for S", "hse06_gap_eV": 3.89, "r2scan_rvv10_gap_without_spin_orbit_coupling_eV": 3.18, "spin_orbit_coupling_included": true, "bare_ionisation_energy_eV": 5.87, "bare_electron_affinity_eV": 1.97}, "film": {"formula": "K2MgH4", "space_group": "I4/mmm", "lattice_lengths_A": [3.986, 3.986, 13.451], "face": "(001)", "cells_in_the_ending": 1, "outer_planes_before_relaxing": "KH, MgH₂ at 2.0 Å", "on_the_relaxed_bare_face": "each element's outermost atom lies at a depth of 0.0 Å for H, 0.0 Å for K and 2.0 Å for Mg", "note": "The lattice lengths are the unstrained crystal's, and the bare levels the strained film's.", "hse06_gap_eV": 4.6, "r2scan_rvv10_gap_without_spin_orbit_coupling_eV": 4.06, "spin_orbit_coupling_included": false, "bare_ionisation_energy_eV": 4.09, "bare_electron_affinity_eV": -0.52}, "fit": "4 cells of K₂MgH₄(001) on 2 of Nd₂O₂S(01-11), with [010] along [2-1-10], in 60.3 Å² and 144 atoms; the film is strained by −0.7% and −4.4% in the plane and +1.3% along its normal", "values": {"valence_offset_eV": 0.54, "conduction_offset_eV": 1.25, "work_of_separation_J_per_m2": 0.5, "shortest_distance_across_A": 2.67, "interface_dipole_eV": -1.24, "alignment": "staggered (type II), with the lower conduction edge in Nd₂O₂S and the higher valence edge in K₂MgH₄"}, "standard_errors": {}, "definitions": {"valence_offset_eV": "The film's valence edge less the substrate's.", "conduction_offset_eV": "The film's conduction edge less the substrate's.", "work_of_separation_J_per_m2": "The energy to part the interface into two relaxed slabs, with the film still strained.", "shortest_distance_across_A": "The shortest distance between an atom of the substrate and one of the film.", "interface_dipole_eV": "How far joining raises the film's levels against the substrate's, from where a common vacuum level puts them."}, "search": ["the learned potential PET-MAD, with D3's dispersion, relaxed 32 placings, and has a work of separation of 0.56 J/m² for this one", "Nd₂O₂S ends, before relaxing and in one cell of its face, in O, NdS at 0.8 Å, Nd at 1.1 Å, O at 1.8 Å", "K₂MgH₄ ends, before relaxing and in one cell of its face, in KH, MgH₂ at 2.0 Å", "the potential has no spin, and was given La in place of Nd"], "other_endings": [], "bonding": "shortest distance across 2.67 Å (K–O, the film's atom first); contacts within 1.17 times their covalent radii and 0.7 Å of both atoms' shortest: K–O 3.3 per nm² at 2.67–2.68 Å, K–S 3.3 per nm² at 3.20–3.21 Å", "structure": {"cell_A": [[3.958, 0.0, 0.0], [0.0, 15.245, 0.0], [0.0, 0.0, 50.4]], "symbols": "O Nd S Nd O O Nd S Nd O O Nd S Nd O O Nd S Nd O O Nd S Nd O O Nd S Nd O O Nd S Nd O O Nd S Nd O O Nd S Nd O O Nd S Nd O O Nd S Nd O O Nd S Nd O H K Mg H H K H H K Mg H H K H H K Mg H H K H H K Mg H H K H H K Mg H H K H H K Mg H H K H H K Mg H H K H H K Mg H H K H H K Mg H H K H H K Mg H H K H H K Mg H H K H H K Mg H H K H", "substrate_atoms": 60, "positions_from_the_learned_potential_A": [[3.96, 3.44, 6.66], [1.98, 2.34, 7.24], [3.96, 0.05, 7.27], [3.96, 5.49, 7.67], [1.98, 4.45, 8.45], [1.98, 1.83, 9.6], [3.96, 0.74, 10.37], [3.96, 6.16, 10.57], [1.98, 3.95, 10.76], [0.0, 2.85, 11.49], [3.96, 0.28, 12.81], [0.0, 6.84, 13.55], [1.98, 4.62, 13.71], [3.96, 2.4, 13.87], [1.98, 1.34, 14.62], [3.96, 6.37, 15.87], [1.98, 5.3, 16.61], [0.0, 3.08, 16.77], [1.98, 0.86, 16.93], [1.98, 7.42, 17.68], [1.96, 4.85, 19.0], [3.95, 3.76, 19.72], [1.98, 1.54, 19.93], [1.96, 6.96, 20.1], [3.93, 5.87, 20.89], [3.92, 3.25, 22.05], [1.98, 2.21, 22.82], [0.05, 0.02, 23.16], [3.85, 5.37, 23.23], [1.87, 4.27, 23.83], [1.98, 11.06, 6.66], [3.95, 9.97, 7.24], [1.98, 7.67, 7.27], [1.98, 13.11, 7.67], [0.0, 12.07, 8.45], [0.0, 9.46, 9.6], [1.98, 8.37, 10.37], [1.98, 13.79, 10.57], [0.0, 11.57, 10.76], [1.98, 10.47, 11.49], [1.98, 7.91, 12.81], [1.98, 14.46, 13.55], [0.0, 12.25, 13.71], [1.98, 10.03, 13.87], [0.0, 8.96, 14.62], [1.98, 13.99, 15.87], [0.0, 12.92, 16.61], [1.98, 10.7, 16.77], [3.96, 8.49, 16.93], [0.0, 15.04, 17.68], [0.01, 12.48, 19.0], [1.99, 11.38, 19.73], [3.96, 9.16, 19.93], [0.02, 14.58, 20.1], [2.01, 13.49, 20.88], [2.02, 10.87, 22.05], [3.95, 9.83, 22.83], [1.92, 7.64, 23.16], [2.09, 12.99, 23.23], [0.11, 11.89, 23.83], [2.98, 13.42, 43.74], [1.0, 11.51, 43.73], [2.98, 13.42, 41.75], [1.0, 13.42, 41.74], [2.99, 11.52, 41.72], [1.0, 11.52, 39.78], [2.98, 13.42, 39.73], [1.01, 11.52, 37.0], [2.99, 13.42, 36.97], [1.01, 11.52, 34.98], [2.99, 11.52, 34.98], [1.01, 13.42, 34.98], [2.99, 13.42, 32.99], [1.01, 11.52, 32.96], [2.92, 13.43, 30.24], [0.98, 11.51, 30.19], [2.9, 13.43, 28.23], [0.92, 13.43, 28.25], [2.95, 11.52, 28.26], [0.89, 11.52, 26.34], [3.04, 9.61, 26.2], [2.98, 9.61, 43.74], [1.0, 7.7, 43.73], [2.98, 9.61, 41.75], [1.0, 9.61, 41.74], [2.99, 7.71, 41.72], [1.0, 7.7, 39.78], [2.98, 9.61, 39.73], [1.01, 7.71, 37.0], [2.99, 9.61, 36.97], [1.01, 7.71, 34.98], [2.99, 7.71, 34.98], [1.01, 9.61, 34.98], [2.99, 9.61, 32.99], [1.01, 7.71, 32.96], [2.99, 9.61, 30.23], [1.04, 7.7, 30.18], [3.0, 9.61, 28.22], [1.02, 9.61, 28.25], [3.03, 7.71, 28.23], [1.13, 7.72, 26.24], [3.19, 5.79, 26.19], [2.98, 5.8, 43.74], [1.0, 3.89, 43.73], [2.98, 5.8, 41.75], [1.0, 5.8, 41.74], [2.99, 3.89, 41.72], [1.0, 3.89, 39.78], [2.98, 5.8, 39.73], [1.01, 3.9, 37.0], [2.99, 5.8, 36.97], [1.01, 3.9, 34.98], [2.99, 3.9, 34.98], [1.01, 5.8, 34.98], [2.99, 5.8, 32.99], [1.01, 3.9, 32.96], [3.04, 5.81, 30.23], [1.03, 3.91, 30.2], [3.07, 5.81, 28.22], [1.09, 5.81, 28.24], [3.02, 3.9, 28.26], [1.1, 3.88, 26.34], [2.92, 1.99, 26.22], [2.98, 1.98, 43.74], [1.0, 0.08, 43.73], [2.98, 1.99, 41.75], [1.0, 1.99, 41.74], [2.99, 0.08, 41.72], [1.0, 0.08, 39.78], [2.98, 1.99, 39.73], [1.01, 0.08, 37.0], [2.99, 1.99, 36.97], [1.01, 0.09, 34.98], [2.99, 0.08, 34.98], [1.01, 1.99, 34.98], [2.99, 1.99, 32.99], [1.01, 0.08, 32.96], [2.97, 1.99, 30.24], [0.96, 0.09, 30.2], [2.96, 1.98, 28.23], [0.98, 1.98, 28.26], [2.93, 0.08, 28.25], [0.87, 0.09, 26.24], [2.77, 13.42, 26.2]], "relaxed_positions_A": [[3.96, 3.44, 6.66], [1.98, 2.34, 7.24], [3.96, 0.05, 7.27], [3.96, 5.49, 7.67], [1.98, 4.45, 8.45], [1.98, 1.83, 9.6], [3.96, 0.74, 10.37], [3.96, 6.16, 10.57], [1.98, 3.95, 10.76], [0.0, 2.85, 11.49], [3.96, 0.28, 12.81], [0.0, 6.84, 13.55], [1.98, 4.62, 13.71], [3.96, 2.4, 13.87], [1.98, 1.34, 14.62], [3.96, 6.37, 15.87], [1.98, 5.3, 16.61], [0.0, 3.08, 16.77], [1.98, 0.86, 16.93], [1.98, 7.42, 17.68], [1.96, 4.84, 18.93], [3.94, 3.77, 19.66], [1.98, 1.54, 19.84], [1.95, 6.94, 20.04], [3.92, 5.87, 20.78], [3.91, 3.23, 21.93], [1.96, 2.21, 22.67], [0.05, 0.01, 23.0], [3.84, 5.33, 23.09], [1.87, 4.26, 23.66], [1.98, 11.06, 6.66], [3.95, 9.97, 7.24], [1.98, 7.67, 7.27], [1.98, 13.11, 7.67], [0.0, 12.07, 8.45], [0.0, 9.46, 9.6], [1.98, 8.37, 10.37], [1.98, 13.79, 10.57], [0.0, 11.57, 10.76], [1.98, 10.47, 11.49], [1.98, 7.91, 12.81], [1.98, 14.46, 13.55], [0.0, 12.25, 13.71], [1.98, 10.03, 13.87], [0.0, 8.96, 14.62], [1.98, 13.99, 15.87], [0.0, 12.92, 16.61], [1.98, 10.7, 16.77], [3.96, 8.49, 16.93], [0.0, 15.04, 17.68], [0.02, 12.46, 18.93], [2.0, 11.39, 19.66], [3.96, 9.16, 19.84], [0.03, 14.56, 20.04], [2.01, 13.5, 20.78], [2.03, 10.86, 21.93], [3.98, 9.83, 22.68], [1.93, 7.64, 23.0], [2.1, 12.95, 23.09], [0.12, 11.89, 23.66], [2.97, 13.41, 43.7], [1.0, 11.51, 43.69], [2.98, 13.41, 41.71], [1.0, 13.42, 41.7], [2.98, 11.51, 41.69], [1.0, 11.51, 39.74], [2.98, 13.41, 39.69], [1.0, 11.51, 36.96], [2.98, 13.42, 36.93], [1.0, 11.51, 34.94], [2.98, 11.51, 34.94], [1.0, 13.42, 34.94], [2.98, 13.42, 32.95], [1.0, 11.51, 32.92], [2.91, 13.42, 30.14], [0.97, 11.51, 30.11], [2.88, 13.42, 28.11], [0.9, 13.42, 28.12], [2.93, 11.51, 28.12], [0.87, 11.51, 26.2], [3.03, 9.61, 26.05], [2.97, 9.6, 43.7], [1.0, 7.69, 43.69], [2.98, 9.6, 41.71], [1.0, 9.61, 41.7], [2.98, 7.7, 41.69], [1.0, 7.7, 39.74], [2.98, 9.6, 39.69], [1.0, 7.7, 36.96], [2.98, 9.61, 36.93], [1.0, 7.7, 34.94], [2.98, 7.7, 34.94], [1.0, 9.61, 34.94], [2.98, 9.61, 32.95], [1.0, 7.7, 32.92], [2.99, 9.6, 30.14], [1.05, 7.7, 30.11], [2.99, 9.6, 28.11], [1.02, 9.59, 28.12], [3.03, 7.69, 28.1], [1.15, 7.7, 26.1], [3.24, 5.79, 26.0], [2.97, 5.79, 43.7], [1.0, 3.88, 43.69], [2.98, 5.79, 41.71], [1.0, 5.8, 41.7], [2.98, 3.89, 41.69], [1.0, 3.89, 39.74], [2.98, 5.79, 39.69], [1.0, 3.89, 36.96], [2.98, 5.79, 36.93], [1.0, 3.89, 34.94], [2.98, 3.89, 34.94], [1.0, 5.79, 34.94], [2.98, 5.79, 32.95], [1.0, 3.89, 32.92], [3.05, 5.8, 30.13], [1.04, 3.89, 30.11], [3.08, 5.8, 28.11], [1.1, 5.8, 28.11], [3.03, 3.89, 28.12], [1.13, 3.88, 26.2], [2.93, 1.98, 26.05], [2.97, 1.98, 43.7], [1.0, 0.07, 43.69], [2.98, 1.98, 41.71], [1.0, 1.98, 41.7], [2.98, 0.08, 41.69], [1.0, 0.08, 39.74], [2.98, 1.98, 39.69], [1.0, 0.08, 36.96], [2.98, 1.98, 36.93], [1.0, 0.08, 34.94], [2.98, 0.08, 34.94], [1.0, 1.98, 34.94], [2.98, 1.98, 32.95], [1.0, 0.08, 32.92], [2.97, 1.98, 30.14], [0.95, 0.07, 30.11], [2.97, 1.97, 28.12], [0.99, 1.97, 28.13], [2.92, 0.07, 28.11], [0.85, 0.08, 26.1], [2.72, 13.41, 26.01]], "largest_force_eV_per_A": 0.072}, "run_times": ["structure search with the learned potential PET-MAD and D3 (144 atoms): 199 s on 16 vCPUs (AMD EPYC).", "r²SCAN+rVV10 potentials and edges of a bulk crystal in our DFT code, 2 runs (5 to 7 atoms): 5 to 6 s each on 16 vCPUs (AMD EPYC).", "HSE06 band edges of a bulk crystal in our DFT code (5 atoms): 36 s on 16 vCPUs (AMD EPYC).", "HSE06 band edges of a bulk crystal in our DFT code (7 atoms): 7 s on 16 vCPUs (AMD EPYC).", "r²SCAN+rVV10 relaxation of a slab in our DFT code, 3 runs (60 to 144 atoms): 45 to 336 s each on 16 vCPUs (AMD EPYC).", "r²SCAN+rVV10 single point of a slab in our DFT code, 3 runs (60 to 144 atoms): 31 to 167 s each on 16 vCPUs (AMD EPYC)."]}